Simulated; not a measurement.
{"series": "Diffusion of Ti in place of Co, with one Co vacancy, along grain boundaries of CoSi2 (fluorite)", "what_changes": "the boundary", "about": "These values are gathered from the members' own records, and the series may have further members that aren't given here. A pair of members is compared in the methods that have both. The methods disagree on it if two put it in opposite orders, each by more than any stated margin, and it's otherwise too close to tell if one is within that margin. Signs are counted likewise. A percentage is null where the mean size is within the margin. Agreement between methods doesn't show that they're right.", "quantities": [{"quantity": "migration barrier in the easiest direction, in eV", "methods_and_checks": ["r²SCAN forms and saddles in the DFT code, from a learned potential's search, with the other methods as single points on those structures, scaled to their own lattices. They're at 0 K, with one defect in a small periodic cell. Each migration barrier counts from the lowest state in its own cell, so a boundary that binds the mover can have a higher one than the crystal and still carry more. A migration barrier leaves out the cost of forming the defect. Antisites weren't sought beside a guest, while one of the host's own defects stands for any small group that was found with that atom less or more. Too few measurements could be compared to pass or fail our migration barriers in conducting compounds. The mean error of r²SCAN was 1.56 eV for 3 loosely measured activation energies of guests in films of TiN (205% of their size, with all of ours too high). Such measurements disagree widely, and a film may have open gaps between its grains. "], "members": [{"member": "Σ11 (113)[1-10] symmetric tilt boundary", "note": "For Ti in place of Co, with one Co vacancy, at the boundary: its route along [1-10] passes a form with an atom on another element's site, and such routes weren't sought systematically. At the boundary a lone Co vacancy's lowest route passes through antisites in r²SCAN. Those weren't sought systematically beside the guest, so the guest's barrier may be too high, and its values don't compare with that vacancy's.", "r²SCAN": 4.14, "PBEsol": 4.28, "RPBE": 3.73}, {"member": "Σ5 (310)[001] symmetric tilt boundary", "note": "At the boundary its lowest form is Si on Co, Si on Co and an empty site of Si, which in r²SCAN is 1.73 eV under the lowest listed one with no antisite. For Ti in place of Co, with one Co vacancy, at the boundary: in this narrow cell it can travel through its periodic image, by a closed row of displaced atoms or by leaving a part of itself behind, which is no lone defect's route. Such forms, and the hops whose proposed paths do so, were set aside. For Ti in place of Co, with one Co vacancy, at the boundary: its lowest form has an atom on another element's site, and might come apart. Such forms weren't sought systematically, so other cells may have one that was missed. In r²SCAN, at the relaxations' settings, it lies 1.27 eV under the lowest relaxed form with none, from which its barriers would be that much lower. The relaxed hops of its routes don't pass that form, so its barriers assume equilibrium between the forms, and leaving it may take more. For Ti in place of Co, with one Co vacancy, at the boundary: its route along [001] passes a form with an atom on another element's site, and such routes weren't sought systematically. At the boundary a lone Co vacancy's lowest form has antisites in r²SCAN. Those weren't sought systematically beside the guest, so the pair may be only metastable, and its values don't compare with that vacancy's.", "r²SCAN": 4.84, "PBEsol": 4.42, "RPBE": 4.11}], "agreement": {"margin": 0.05, "all methods": {"on_each_member's_sign": {"agree": 2, "disagree": 0}, "on_each_pair's_order": {"agree": 1, "disagree": 0}}, "PBEsol against r²SCAN": {"on_each_member's_sign": {"agree": 2, "disagree": 0}, "on_each_pair's_order": {"agree": 1, "disagree": 0}, "mean_difference": -0.14, "mean_absolute_difference_as_percent_of_the_mean_size": 6.2, "mean_absolute_difference_in_changes_between_members_as_percent_of_their_mean_size": 80.0}, "RPBE against r²SCAN": {"on_each_member's_sign": {"agree": 2, "disagree": 0}, "on_each_pair's_order": {"agree": 1, "disagree": 0}, "mean_difference": -0.57, "mean_absolute_difference_as_percent_of_the_mean_size": 12.7, "mean_absolute_difference_in_changes_between_members_as_percent_of_their_mean_size": 45.7}}}, {"quantity": "segregation energy of the lowest state, in eV (negative where it's bound)", "methods_and_checks": ["r²SCAN forms and saddles in the DFT code, from a learned potential's search, with the other methods as single points on those structures, scaled to their own lattices. They're at 0 K, with one defect in a small periodic cell. Each migration barrier counts from the lowest state in its own cell, so a boundary that binds the mover can have a higher one than the crystal and still carry more. A migration barrier leaves out the cost of forming the defect. Antisites weren't sought beside a guest, while one of the host's own defects stands for any small group that was found with that atom less or more. Too few measurements could be compared to pass or fail our migration barriers in conducting compounds. The mean error of r²SCAN was 1.56 eV for 3 loosely measured activation energies of guests in films of TiN (205% of their size, with all of ours too high). Such measurements disagree widely, and a film may have open gaps between its grains. The perfect crystal's energy, from which a segregation energy counts, is corrected to a cell of 324 sites, by r²SCAN's change there, in every method. "], "members": [{"member": "Σ11 (113)[1-10] symmetric tilt boundary", "note": "For Ti in place of Co, with one Co vacancy, at the boundary: its route along [1-10] passes a form with an atom on another element's site, and such routes weren't sought systematically. For Ti in place of Co, with one Co vacancy, in the perfect crystal: its route in any direction passes a form with an atom on another element's site, and such routes weren't sought systematically. At the boundary a lone Co vacancy's lowest route passes through antisites in r²SCAN. Those weren't sought systematically beside the guest, so the guest's barrier may be too high, and its values don't compare with that vacancy's.", "r²SCAN": -2.77, "PBEsol": -2.64, "RPBE": -2.48}, {"member": "Σ5 (310)[001] symmetric tilt boundary", "note": "At the boundary its lowest form is Si on Co, Si on Co and an empty site of Si, which in r²SCAN is 1.73 eV under the lowest listed one with no antisite. For Ti in place of Co, with one Co vacancy, at the boundary: in this narrow cell it can travel through its periodic image, by a closed row of displaced atoms or by leaving a part of itself behind, which is no lone defect's route. Such forms, and the hops whose proposed paths do so, were set aside. For Ti in place of Co, with one Co vacancy, at the boundary: its lowest form has an atom on another element's site, and might come apart. Such forms weren't sought systematically, so other cells may have one that was missed. In r²SCAN, at the relaxations' settings, it lies 1.27 eV under the lowest relaxed form with none, from which its barriers would be that much lower. The relaxed hops of its routes don't pass that form, so its barriers assume equilibrium between the forms, and leaving it may take more. For Ti in place of Co, with one Co vacancy, at the boundary: its route along [001] passes a form with an atom on another element's site, and such routes weren't sought systematically. For Ti in place of Co, with one Co vacancy, in the perfect crystal: its route in any direction passes a form with an atom on another element's site, and such routes weren't sought systematically. At the boundary a lone Co vacancy's lowest form has antisites in r²SCAN. Those weren't sought systematically beside the guest, so the pair may be only metastable, and its values don't compare with that vacancy's.", "r²SCAN": -3.9, "PBEsol": -3.46, "RPBE": -3.26}], "agreement": {"margin": 0.05, "all methods": {"on_each_member's_sign": {"agree": 2, "disagree": 0}, "on_each_pair's_order": {"agree": 1, "disagree": 0}}, "PBEsol against r²SCAN": {"on_each_member's_sign": {"agree": 2, "disagree": 0}, "on_each_pair's_order": {"agree": 1, "disagree": 0}, "mean_difference": 0.285, "mean_absolute_difference_as_percent_of_the_mean_size": 8.5, "mean_absolute_difference_in_changes_between_members_as_percent_of_their_mean_size": 27.4}, "RPBE against r²SCAN": {"on_each_member's_sign": {"agree": 2, "disagree": 0}, "on_each_pair's_order": {"agree": 1, "disagree": 0}, "mean_difference": 0.465, "mean_absolute_difference_as_percent_of_the_mean_size": 13.9, "mean_absolute_difference_in_changes_between_members_as_percent_of_their_mean_size": 31.0}}}, {"quantity": "migration barrier in the easiest direction less the perfect crystal's, in eV", "methods_and_checks": ["r²SCAN forms and saddles in the DFT code, from a learned potential's search, with the other methods as single points on those structures, scaled to their own lattices. They're at 0 K, with one defect in a small periodic cell. Each migration barrier counts from the lowest state in its own cell, so a boundary that binds the mover can have a higher one than the crystal and still carry more. A migration barrier leaves out the cost of forming the defect. Antisites weren't sought beside a guest, while one of the host's own defects stands for any small group that was found with that atom less or more. Too few measurements could be compared to pass or fail our migration barriers in conducting compounds. The mean error of r²SCAN was 1.56 eV for 3 loosely measured activation energies of guests in films of TiN (205% of their size, with all of ours too high). Such measurements disagree widely, and a film may have open gaps between its grains. "], "members": [{"member": "Σ11 (113)[1-10] symmetric tilt boundary", "note": "For Ti in place of Co, with one Co vacancy, at the boundary: its route along [1-10] passes a form with an atom on another element's site, and such routes weren't sought systematically. For Ti in place of Co, with one Co vacancy, in the perfect crystal: its route in any direction passes a form with an atom on another element's site, and such routes weren't sought systematically. At the boundary a lone Co vacancy's lowest route passes through antisites in r²SCAN. Those weren't sought systematically beside the guest, so the guest's barrier may be too high, and its values don't compare with that vacancy's.", "r²SCAN": 1.4, "PBEsol": 1.75, "RPBE": 1.45}, {"member": "Σ5 (310)[001] symmetric tilt boundary", "note": "At the boundary its lowest form is Si on Co, Si on Co and an empty site of Si, which in r²SCAN is 1.73 eV under the lowest listed one with no antisite. For Ti in place of Co, with one Co vacancy, at the boundary: in this narrow cell it can travel through its periodic image, by a closed row of displaced atoms or by leaving a part of itself behind, which is no lone defect's route. Such forms, and the hops whose proposed paths do so, were set aside. For Ti in place of Co, with one Co vacancy, at the boundary: its lowest form has an atom on another element's site, and might come apart. Such forms weren't sought systematically, so other cells may have one that was missed. In r²SCAN, at the relaxations' settings, it lies 1.27 eV under the lowest relaxed form with none, from which its barriers would be that much lower. The relaxed hops of its routes don't pass that form, so its barriers assume equilibrium between the forms, and leaving it may take more. For Ti in place of Co, with one Co vacancy, at the boundary: its route along [001] passes a form with an atom on another element's site, and such routes weren't sought systematically. For Ti in place of Co, with one Co vacancy, in the perfect crystal: its route in any direction passes a form with an atom on another element's site, and such routes weren't sought systematically. At the boundary a lone Co vacancy's lowest form has antisites in r²SCAN. Those weren't sought systematically beside the guest, so the pair may be only metastable, and its values don't compare with that vacancy's.", "r²SCAN": 2.1, "PBEsol": 1.89, "RPBE": 1.83}], "agreement": {"margin": 0.05, "all methods": {"on_each_member's_sign": {"agree": 2, "disagree": 0}, "on_each_pair's_order": {"agree": 1, "disagree": 0}}, "PBEsol against r²SCAN": {"on_each_member's_sign": {"agree": 2, "disagree": 0}, "on_each_pair's_order": {"agree": 1, "disagree": 0}, "mean_difference": 0.07, "mean_absolute_difference_as_percent_of_the_mean_size": 16.0, "mean_absolute_difference_in_changes_between_members_as_percent_of_their_mean_size": 80.0}, "RPBE against r²SCAN": {"on_each_member's_sign": {"agree": 2, "disagree": 0}, "on_each_pair's_order": {"agree": 1, "disagree": 0}, "mean_difference": -0.11, "mean_absolute_difference_as_percent_of_the_mean_size": 9.1, "mean_absolute_difference_in_changes_between_members_as_percent_of_their_mean_size": 45.7}}}, {"quantity": "activation energy of that mover's dilute flux in the easiest direction less the perfect crystal's, in eV (with the segregation energy counted)", "methods_and_checks": ["r²SCAN forms and saddles in the DFT code, from a learned potential's search, with the other methods as single points on those structures, scaled to their own lattices. They're at 0 K, with one defect in a small periodic cell. Each migration barrier counts from the lowest state in its own cell, so a boundary that binds the mover can have a higher one than the crystal and still carry more. A migration barrier leaves out the cost of forming the defect. Antisites weren't sought beside a guest, while one of the host's own defects stands for any small group that was found with that atom less or more. Too few measurements could be compared to pass or fail our migration barriers in conducting compounds. The mean error of r²SCAN was 1.56 eV for 3 loosely measured activation energies of guests in films of TiN (205% of their size, with all of ours too high). Such measurements disagree widely, and a film may have open gaps between its grains. The perfect crystal's energy, from which a segregation energy counts, is corrected to a cell of 324 sites, by r²SCAN's change there, in every method. "], "members": [{"member": "Σ11 (113)[1-10] symmetric tilt boundary", "note": "For Ti in place of Co, with one Co vacancy, at the boundary: its route along [1-10] passes a form with an atom on another element's site, and such routes weren't sought systematically. For Ti in place of Co, with one Co vacancy, in the perfect crystal: its route in any direction passes a form with an atom on another element's site, and such routes weren't sought systematically. At the boundary a lone Co vacancy's lowest route passes through antisites in r²SCAN. Those weren't sought systematically beside the guest, so the guest's barrier may be too high, and its values don't compare with that vacancy's.", "r²SCAN": -1.37, "PBEsol": -0.89, "RPBE": -1.03}, {"member": "Σ5 (310)[001] symmetric tilt boundary", "note": "At the boundary its lowest form is Si on Co, Si on Co and an empty site of Si, which in r²SCAN is 1.73 eV under the lowest listed one with no antisite. For Ti in place of Co, with one Co vacancy, at the boundary: in this narrow cell it can travel through its periodic image, by a closed row of displaced atoms or by leaving a part of itself behind, which is no lone defect's route. Such forms, and the hops whose proposed paths do so, were set aside. For Ti in place of Co, with one Co vacancy, at the boundary: its lowest form has an atom on another element's site, and might come apart. Such forms weren't sought systematically, so other cells may have one that was missed. In r²SCAN, at the relaxations' settings, it lies 1.27 eV under the lowest relaxed form with none, from which its barriers would be that much lower. The relaxed hops of its routes don't pass that form, so its barriers assume equilibrium between the forms, and leaving it may take more. For Ti in place of Co, with one Co vacancy, at the boundary: its route along [001] passes a form with an atom on another element's site, and such routes weren't sought systematically. For Ti in place of Co, with one Co vacancy, in the perfect crystal: its route in any direction passes a form with an atom on another element's site, and such routes weren't sought systematically. At the boundary a lone Co vacancy's lowest form has antisites in r²SCAN. Those weren't sought systematically beside the guest, so the pair may be only metastable, and its values don't compare with that vacancy's.", "r²SCAN": -1.8, "PBEsol": -1.57, "RPBE": -1.43}], "agreement": {"margin": 0.05, "all methods": {"on_each_member's_sign": {"agree": 2, "disagree": 0}, "on_each_pair's_order": {"agree": 1, "disagree": 0}}, "PBEsol against r²SCAN": {"on_each_member's_sign": {"agree": 2, "disagree": 0}, "on_each_pair's_order": {"agree": 1, "disagree": 0}, "mean_difference": 0.355, "mean_absolute_difference_as_percent_of_the_mean_size": 22.4, "mean_absolute_difference_in_changes_between_members_as_percent_of_their_mean_size": 58.1}, "RPBE against r²SCAN": {"on_each_member's_sign": {"agree": 2, "disagree": 0}, "on_each_pair's_order": {"agree": 1, "disagree": 0}, "mean_difference": 0.355, "mean_absolute_difference_as_percent_of_the_mean_size": 22.4, "mean_absolute_difference_in_changes_between_members_as_percent_of_their_mean_size": 7.0}}}]}